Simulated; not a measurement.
{"title": "Pb (adatom) + Si (top layer) → Pb (top layer) + Si (adatom), on Si(001)-2×1, strained by +1.5% in its plane", "sort": "incorporation of an adatom", "process": "epitaxy on Si from the vapour, or its doping, pretreatment or contamination", "equation": "Pb (adatom) + Si (top layer) → Pb (top layer) + Si (adatom)", "surface": "Si(001)-2×1, strained by +1.5% in its plane: rows of dimers, eight to a cell. It is clean.", "series": [{"series": "incorporation of an adatom, as the strain changes (dopant: Pb; crystal: Si; face: (001)-2×1; cover: none)", "what_changes": "the strain", "here": "strained by +1.5% in its plane"}, {"series": "incorporation of an adatom, as the dopant changes (crystal: Si; face: (001)-2×1; cover: none; strain: strained by +1.5% in its plane)", "what_changes": "the dopant", "here": "Pb"}], "method": {"slab": "The slab has 7 atomic layers, and was built, before its strain, at the bulk's r²SCAN+rVV10 lattice constants. Its lowest two layers are held, as is the underside's ending of H. The top's reconstruction and cover were chosen, and weren't tested against others. For this record DFT relaxed all but the 64 held atoms of the slab's 145 (PbSi₁₁₂H₃₂), in a periodic cell of 15.61 by 15.61 Å at 90° (2.44 nm²) that is 25 Å high.", "dft": "Plane-wave PAW DFT in our DFT code, with a cutoff of 510 eV (around which the plane waves fade out), the single k-point (0.25, 0.25), Gaussian smearing of 0.02 eV and a dipole correction. Structures were converged on r²SCAN+rVV10's own forces, to 0.03 eV/Å unless a doubt says otherwise, by our optimiser, in which a learned potential only chooses the next point. Each energy is then a single point with a search for lower electronic states, magnetic ones included. The values in HSE06-D3(BJ), rev-vdW-DF2 and RPBE are such single points on r²SCAN+rVV10's structures, and not those methods' own minima or saddles. RPBE has no dispersion term, so can put a state that dispersion binds, as it does a large adsorbed molecule, far too high.", "search": "Where a state's sites or forms were searched, that was done with the potential PET-MAD (PET-MAD-S 1.6, learned from r²SCAN without spin), with D3(BJ) added. DFT relaxed the lowest few, and its lowest is given, passing over any that were seen to have split or swapped atoms. A lower form may exist."}, "known_errors": ["This sort of energy hasn't been checked against measurements.", "On our structures, mostly of non-metals, VASP's single points repeated 133 of r²SCAN+rVV10's barriers to 0.008 eV on average (1% of their mean size), and 159 reaction energies to 0.012 eV (1%). A finer k-mesh moved such values by under 0.01 eV on average (under 1%), and by 0.17 eV at most.", "Energies are electronic ones, extrapolated to no smearing, with no zero-point, thermal or entropy terms and no spin–orbit coupling. They hold for this slab and coverage, and the slab's size wasn't varied for this case."], "values": [{"quantity": "incorporation energy", "definition": "The change in energy as an adatom of Pb and one Si atom of the top layer swap roles, which is negative where that is favoured. Each adatom is in the lowest place that was found near the site, other than those in which it enters the lattice, which can be lower. No path between the two was calculated.", "eV": {"r²SCAN+rVV10": 0.3, "HSE06-D3(BJ)": 0.29, "rev-vdW-DF2": 0.27, "RPBE": 0.41}, "agreement": "The slab's 3 methods with dispersion agree on the sign, and span 0.03 eV, or 10% of r²SCAN+rVV10's value. RPBE, without dispersion, has the same sign as r²SCAN+rVV10."}], "notes": ["HSE06-D3(BJ)'s values are less sure, since the program warned of the state “Pb as an adatom” and the state “Pb in the top layer, and the Si atom that it displaced as an adatom nearby” (dispersion reference change)."], "states": {"about": "All of these are r²SCAN+rVV10's, unless a key names another method. An atom's number is its place in the cell, and a bonded neighbour is any atom within about 1.3 times the sum of the covalent radii, which at a saddle can be a mere contact. Bader's charges are left out where their basins were doubtful, and on a slab with covalent bonds between like atoms, where their signs can mislead. Löwdin's are on another scale, and are too positive by the electrons that their orbitals miss, as their mean shows. A slab's gap and edges are those of the whole thin slab at its k-points, surface states and underside included, so they aren't the material's own. Those points omit Γ, so they can overstate even the slab's gap, and serve only to compare states. The dipole is the whole cell's, and is positive where its positive end is on top.", "each": [{"state": "Pb as an adatom", "formula": "PbSi₁₁₂H₃₂", "forms_relaxed_by_dft": 7, "bonded_neighbours_Å": {"Pb145": "Si16 2.73, Si15 2.86, Si12 3.24", "Si11": "Si23 2.31, Si27 2.33, Si12 2.33"}, "loewdin_charges_e": {"Pb145": 0.29, "Si11": 0.23, "mean of all atoms": 0.04}, "gap_eV": {"r²SCAN+rVV10": 0.28, "HSE06-D3(BJ)": 0.62}, "band_edges_from_the_vacuum_eV": {"r²SCAN+rVV10": {"highest_filled": -4.82, "lowest_empty": -4.54}, "HSE06-D3(BJ)": {"highest_filled": -4.95, "lowest_empty": -4.33}}, "dipole_e_Å": 0.06, "positions_Å": "Si11 8.73 7.76 14.32; Si12 10.94 7.95 15.02; Si15 8.65 11.57 14.96; Si16 11.05 11.68 14.77; Si23 7.88 5.70 13.73; Si27 7.92 9.81 13.56; Pb145 10.24 10.39 17.04"}, {"state": "Pb in the top layer, and the Si atom that it displaced as an adatom nearby", "formula": "PbSi₁₁₂H₃₂", "forms_relaxed_by_dft": 8, "bonded_neighbours_Å": {"Si145": "Si12 2.38, Si16 2.39, Si28 2.43", "Pb11": "Si12 2.77, Si27 2.77, Si23 2.78"}, "loewdin_charges_e": {"Si145": 0.01, "Pb11": 0.08, "mean of all atoms": 0.04}, "gap_eV": {"r²SCAN+rVV10": 0.37, "HSE06-D3(BJ)": 0.72}, "band_edges_from_the_vacuum_eV": {"r²SCAN+rVV10": {"highest_filled": -5.05, "lowest_empty": -4.68}, "HSE06-D3(BJ)": {"highest_filled": -5.2, "lowest_empty": -4.47}}, "dipole_e_Å": -0.16, "positions_Å": "Pb11 8.31 7.88 15.66; Si12 10.99 7.99 14.94; Si16 10.97 11.55 14.91; Si23 7.87 5.92 13.74; Si27 7.81 9.73 13.65; Si28 11.66 9.76 13.43; Si145 12.32 9.78 15.77"}]}, "run_times": ["relaxations with the learned potential PET-MAD and D3(BJ), 2 runs (145 atoms): 389 to 761 s each on 8 vCPUs (AMD EPYC).", "r²SCAN+rVV10 relaxation in our DFT code, with the learned potential PET-MAD choosing the steps, 15 runs (145 atoms): 94 to 548 s each on 16 vCPUs (AMD EPYC, Intel Xeon).", "r²SCAN+rVV10 single point in our DFT code, with a search for lower electronic states, 15 runs (145 atoms): 158 to 803 s each on 16 vCPUs (AMD EPYC, Intel Xeon).", "rev-vdW-DF2 single point in our DFT code, with a search for lower electronic states, 2 runs (145 atoms): 104 to 106 s each on 16 vCPUs (AMD EPYC, Intel Xeon).", "RPBE single point in our DFT code, with a search for lower electronic states, 2 runs (145 atoms): 77 to 127 s each on 16 vCPUs (AMD EPYC).", "HSE06-D3(BJ) single point in our DFT code, with a search for lower electronic states, 2 runs (145 atoms): 23 to 26 s each on one H200."]}